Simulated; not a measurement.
{"formula": "LiBa3TaO6", "space_group": "R-3c", "property": "band gap", "method": {"name": "HSE06, without phonons or spin–orbit coupling, but for the values that name the coupling", "program": "dft"}, "notes": ["The change that spin–orbit coupling makes to the gap is from HSE06 made self-consistent with it.", "Coordinates of k are in the reciprocal axes of the conventional cell."], "values": {"band_gap_eV": 4.86, "gap_type": "direct", "valence_top_at": "zone-boundary point k = (0.5, 0.5, 0)", "conduction_bottom_at": "zone-boundary point k = (0.5, 0.5, 0)", "least_direct_gap_eV": 4.86, "band_gap_with_spin_orbit_eV": 4.86, "least_direct_gap_with_spin_orbit_eV": 4.86}, "structure": {"cell": {"a": 10.331, "c": 11.512}, "sites": [["Li", "6a", 0, 0, 0.25], ["Ba", "18e", 0.3517, 0, 0.25], ["Ta", "6b", 0, 0, 0], ["O", "36f", 0.0204, 0.1661, 0.3973]], "relaxed_in": "r²SCAN", "starting_structure": "a guess, made by putting other elements into another crystal's structure, and relaxing or resizing it with learned potentials"}, "ground_state": {"method": "r²SCAN", "program": "dft", "energy_above_hull_meV_per_atom": 0, "band_gap_eV": 3.86, "band_gap_with_spin_orbit_eV": 3.85, "magnetic_order": "none"}, "notes_on_the_results": {"on_the_method": {"known_error": "In our tests on 35 oxides of early transition metals to which it gave over 4 eV, HSE06's gap was always wider than the measured one, mostly an edge of absorption, by 1.0 eV on average."}}, "run_times": {"this_property": ["HSE06 single point with band energies, 2 runs (22 atoms, 3×3×3 k-mesh): 17 s (bands at 2 k-points) and 77 s (bands at 4 k-points) on 16 vCPUs.", "HSE06+SOC single point with band energies (22 atoms, 3×3×3 k-mesh, bands at 2 k-points): 2.6 min on 32 vCPUs (Intel Xeon).", "Together these used 1.8 vCPU-hours."]}}